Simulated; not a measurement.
{"material": "Pn-3m SiC₂N₄(100) on Fm-3m SrS(100)", "family": "junctions of semiconductors and insulators", "design": {"substrate": "SrS", "film": "SiC2N4", "fit": 1}, "method": "One abrupt interface between two stoichiometric slabs in vacuum, at 0 K, with the film strained to the substrate. Indices are on the axes of each space group's standard setting. Each crystal was relaxed beforehand in r²SCAN+rVV10 in VASP. The learned potential PET-MAD ranked its faces and endings, and with D3 chose the arrangement, and but for magnetic metals and some other magnets set the film's thinning and inner displacements and each slab's far face, which DFT holds as they are. r²SCAN+rVV10 in our DFT code (PAW, 480 eV, dipole correction) relaxed up to 6 Å on each side of the interface, and the same atoms of each slab alone, for up to three pairs of endings. The values are those of the pair with the highest work of separation less the cost of its two cuts, which is the potential's. That pair's bare film is then compared, by its shape, with a table, made once beforehand, of the substrates that this library's calculations relaxed for the same cut of its face. Here the most like of them lies clearly above the lowest in a cell that tiles this one, of those with no more paired anions. So the film is also started from that lowest slab, strained to fit, and relaxed and run in the same way as the search's. It ends 0.35 J/m² lower, so the work of separation, the film's bare levels and the dipole are that film's. The field that carries the film's band edges to the interface in the joined cell is still fitted with the search's own film. Band edges are those of the unstrained bulk crystals in HSE06, plus any spin–orbit shift, lined up by the atoms' potentials in each slab's middle, and followed to the interface along any field there. The spin–orbit shifts of SrS are from r²SCAN in VASP.", "check_against_measurements": {"summary": "The valence offsets were compared with published measurements on 103 pairs, whatever face was measured, and the conduction offsets on 40, many of them derived from measured gaps. They were 0.91 and 0.93 eV off (root mean square). Half of the valence offsets were within 0.38 eV, but 19 missed by over 1 eV, and the worst by 3.9 eV. Sorted afterwards, those with a face that is said to be made neutral by a partly filled plane, or with a warning of a field, did no better than predicting no change, and those with a gap of over 6 eV were about 1.2 eV off. The work and the dipole are unchecked. About a fifth of the library was added after this comparison: most of its magnets, ordered alloys and semimetals, every crystal of over 24 atoms, and those with Pr, Nd or a noble gas.", "properties": {"valence offset": {"bar": "missed, with a mean error in a change of 0.92 eV, against a bar of 0.35 and 1.76 for predicting no change", "least_change_taken_as_resolved": "0.95 eV"}, "conduction offset": {"bar": "missed, with a mean error in a change of 0.70 eV, against a bar of 0.35 and 1.42 for predicting no change", "least_change_taken_as_resolved": "0.95 eV"}}}, "known_limit": "Our DFT code often warns that a k-mesh, which is shifted off Γ, lacks the crystal's symmetry. For 107 bulk crystals with that warning, the HSE06 gaps were within 0.1 eV of VASP's. Its effect on the slabs is untested.", "warnings": ["Nothing tests how far the two crystals would react in time, or whether this interface could be grown. Other faces, endings or oxygen contents can give very different values."], "caution": "Some of these results are doubtful; see the notes after them.", "substrate": {"formula": "SrS", "space_group": "Fm-3m", "lattice_lengths_A": [6.025, 6.025, 6.025], "face": "(100)", "cells_in_the_ending": 1, "outer_planes_before_relaxing": "SrS, SrS at 3.0 Å", "on_the_relaxed_bare_face": "each element's outermost atom lies at a depth of 0.0 Å for S and 0.0 Å for Sr", "hse06_gap_eV": 3.42, "r2scan_rvv10_gap_without_spin_orbit_coupling_eV": 2.86, "spin_orbit_coupling_included": true, "bare_ionisation_energy_eV": 5.1, "bare_electron_affinity_eV": 1.69}, "film": {"formula": "SiC2N4", "space_group": "Pn-3m", "lattice_lengths_A": [6.639, 6.639, 6.639], "face": "(100)", "cells_in_the_ending": 1, "outer_planes_before_relaxing": "N, C at 0.7 Å, N at 1.4 Å, Si at 2.4 Å (the cut goes through a plane of N₂, and leaves it partly filled, with N)", "on_the_relaxed_bare_face": "each element's outermost atom lies at a depth of 0.0 Å for N, 0.0 Å for C and 0.8 Å for Si", "note": "The lattice lengths are the unstrained crystal's, and the bare levels the strained film's.", "hse06_gap_eV": 5.56, "r2scan_rvv10_gap_without_spin_orbit_coupling_eV": 4.79, "spin_orbit_coupling_included": false, "bare_ionisation_energy_eV": 7.53, "bare_electron_affinity_eV": 1.96}, "fit": "2 cells of SiC₂N₄(100) on 5 of SrS(100), with [01-1] along [01-3], in 90.7 Å² and 144 atoms; the film is strained by +1.5% and +1.5% in the plane and −3.4% along its normal", "values": {"valence_offset_eV": null, "conduction_offset_eV": null, "work_of_separation_J_per_m2": 0.35, "shortest_distance_across_A": 2.11, "interface_dipole_eV": null, "alignment": null}, "standard_errors": {}, "definitions": {"valence_offset_eV": "The film's valence edge less the substrate's.", "conduction_offset_eV": "The film's conduction edge less the substrate's.", "work_of_separation_J_per_m2": "The energy to part the interface into two relaxed slabs, with the film still strained.", "shortest_distance_across_A": "The shortest distance between an atom of the substrate and one of the film.", "interface_dipole_eV": "How far joining raises the film's levels against the substrate's, from where a common vacuum level puts them."}, "search": ["the learned potential PET-MAD, with D3's dispersion, relaxed 32 placings, and has a work of separation of 0.18 J/m² for this one, against its own bare slabs", "SrS ends, before relaxing and in one cell of its face, in SrS, SrS at 3.0 Å", "SiC₂N₄ ends, before relaxing and in one cell of its face, in N, C at 0.7 Å, N at 1.4 Å, Si at 2.4 Å (the cut goes through a plane of N₂, and leaves it partly filled, with N)"], "other_endings": [], "bonding": "shortest distance across 2.11 Å (Si–S, the film's atom first); contacts within 1.17 times their covalent radii and 0.7 Å of both atoms' shortest: Si–S 1.1 per nm² at 2.11 Å, N–Sr 4.4 per nm² at 2.74–2.97 Å", "structure": {"cell_A": [[4.26, 8.521, 0.0], [-8.521, 4.26, 0.0], [0.0, 0.0, 48.0]], "symbols": "Sr S Sr S Sr S Sr S Sr S Sr S Sr S Sr S Sr S Sr S Sr S Sr S Sr S Sr S Sr S Sr S Sr S Sr S Sr S Sr S Sr S Sr S Sr S Sr S Sr S Sr S Sr S Sr S Sr S Sr S N C N Si N N C C N N Si N N C C N N Si N N C C N N Si N N C C N N Si N N C C N N Si N C N N C N Si N N C C N N Si N N C C N N Si N N C C N N Si N N C C N N Si N N C C N N Si N C N", "substrate_atoms": 60, "positions_from_the_learned_potential_A": [[-2.13, 6.39, 6.6], [-4.26, 8.52, 6.55], [-4.26, 4.26, 9.54], [-2.13, 6.39, 9.55], [-2.13, 6.39, 12.56], [-4.26, 4.26, 12.56], [-4.26, 4.26, 15.57], [-2.13, 6.39, 15.57], [-2.12, 6.39, 18.64], [-4.27, 4.26, 18.55], [-4.26, 4.25, 21.56], [-2.15, 6.38, 21.57], [-2.13, 10.65, 6.6], [-8.52, 4.26, 6.55], [-4.26, 8.52, 9.54], [-2.13, 10.65, 9.55], [-2.13, 10.65, 12.56], [-4.26, 8.52, 12.56], [-4.26, 8.52, 15.57], [-2.13, 10.65, 15.57], [-2.13, 10.64, 18.65], [-4.26, 8.51, 18.56], [-4.28, 8.49, 21.64], [-2.16, 10.66, 21.59], [-6.39, 6.39, 6.6], [0.0, 4.26, 6.55], [-8.52, 4.26, 9.54], [-6.39, 6.39, 9.55], [-6.39, 6.39, 12.56], [0.0, 0.0, 12.56], [0.0, 0.0, 15.57], [-6.39, 6.39, 15.57], [-6.39, 6.4, 18.62], [-4.26, 12.78, 18.54], [-0.01, 0.01, 21.56], [-6.38, 6.34, 21.52], [2.13, 6.39, 6.6], [0.0, 8.52, 6.55], [0.0, 4.26, 9.54], [2.13, 6.39, 9.55], [2.13, 6.39, 12.56], [-0.0, 4.26, 12.56], [-0.0, 4.26, 15.57], [2.13, 6.39, 15.57], [2.12, 6.38, 18.63], [0.0, 4.26, 18.55], [0.02, 4.27, 21.69], [2.18, 6.4, 21.52], [-2.13, 2.13, 6.6], [-4.26, 4.26, 6.55], [0.0, 8.52, 9.54], [-2.13, 2.13, 9.55], [-2.13, 2.13, 12.56], [-0.0, 8.52, 12.56], [-0.0, 8.52, 15.57], [-2.13, 2.13, 15.57], [-2.13, 2.13, 18.62], [-0.01, 8.53, 18.55], [-0.01, 8.5, 21.67], [-2.1, 2.19, 21.5], [-2.91, 5.51, 41.45], [-1.78, 5.63, 41.14], [-0.53, 5.72, 40.76], [-0.01, 6.95, 39.86], [1.42, 6.99, 39.06], [-0.89, 8.3, 39.56], [2.53, 6.64, 38.73], [-1.59, 9.07, 38.94], [-4.91, 10.62, 38.33], [-2.24, 9.87, 38.34], [-3.58, 10.24, 37.37], [-1.05, 5.22, 36.48], [-1.84, 2.47, 36.48], [-0.39, 5.98, 35.82], [-2.52, 1.73, 35.81], [0.28, 6.74, 35.16], [1.07, 9.49, 35.14], [0.67, 8.11, 34.22], [2.05, 7.7, 33.29], [-0.7, 8.5, 33.28], [2.82, 7.04, 32.63], [-1.45, 9.18, 32.6], [-4.96, 10.63, 31.95], [-2.21, 9.84, 31.94], [-3.58, 10.24, 31.01], [-1.05, 5.22, 30.07], [-1.84, 2.47, 30.07], [-0.39, 5.98, 29.4], [-2.52, 1.73, 29.4], [0.28, 6.74, 28.75], [1.07, 9.49, 28.73], [0.63, 8.12, 27.88], [1.95, 7.62, 26.88], [-0.73, 8.55, 26.94], [2.87, 6.9, 26.68], [-1.75, 8.57, 26.34], [-4.63, 10.49, 26.49], [-2.78, 8.54, 25.66], [-4.3, 9.14, 25.58], [-1.84, 1.68, 25.13], [1.44, 9.58, 24.57], [0.59, 8.93, 24.1], [3.49, 7.64, 41.45], [-3.91, 12.03, 41.14], [-6.92, 3.59, 40.76], [-6.4, 4.82, 39.86], [-4.97, 4.86, 39.06], [-7.28, 6.17, 39.56], [-3.86, 4.51, 38.73], [0.54, 2.68, 38.94], [-2.78, 4.23, 38.33], [-0.11, 3.48, 38.34], [-1.45, 3.84, 37.37], [-3.18, 11.61, 36.48], [-3.97, 8.86, 36.48], [-6.78, 3.84, 35.82], [-4.65, 8.12, 35.81], [-6.11, 4.61, 35.16], [-5.32, 7.36, 35.14], [-5.72, 5.98, 34.22], [-4.34, 5.57, 33.29], [-7.09, 6.37, 33.28], [-3.57, 4.91, 32.63], [0.68, 2.79, 32.6], [-2.83, 4.24, 31.95], [-0.08, 3.45, 31.94], [-1.45, 3.85, 31.01], [-3.18, 11.61, 30.07], [-3.97, 8.86, 30.07], [-6.78, 3.84, 29.4], [-4.65, 8.12, 29.4], [-6.11, 4.61, 28.75], [-5.32, 7.36, 28.73], [-5.82, 6.01, 27.89], [-4.65, 5.66, 26.7], [-7.25, 6.52, 27.1], [-3.86, 4.95, 26.14], [0.29, 2.92, 26.98], [-3.11, 4.25, 25.45], [-0.72, 3.63, 26.87], [-1.86, 3.19, 25.73], [-5.28, 8.46, 24.45], [1.95, 4.26, 24.38], [0.78, 4.24, 24.25]], "relaxed_positions_A": [[-2.13, 6.39, 6.6], [-4.26, 8.52, 6.55], [-4.26, 4.26, 9.54], [-2.13, 6.39, 9.55], [-2.13, 6.39, 12.56], [-4.26, 4.26, 12.56], [-4.26, 4.26, 15.57], [-2.13, 6.39, 15.57], [-2.17, 6.36, 18.66], [-4.37, 4.22, 18.64], [-4.23, 4.27, 21.68], [-2.24, 6.37, 21.67], [-2.13, 10.65, 6.6], [-8.52, 4.26, 6.55], [-4.26, 8.52, 9.54], [-2.13, 10.65, 9.55], [-2.13, 10.65, 12.56], [-4.26, 8.52, 12.56], [-4.26, 8.52, 15.57], [-2.13, 10.65, 15.57], [-2.19, 10.6, 18.47], [-4.32, 8.5, 18.62], [-4.56, 8.29, 21.56], [-2.67, 10.36, 22.69], [-6.39, 6.39, 6.6], [0.0, 4.26, 6.55], [-8.52, 4.26, 9.54], [-6.39, 6.39, 9.55], [-6.39, 6.39, 12.56], [0.0, 0.0, 12.56], [0.0, 0.0, 15.57], [-6.39, 6.39, 15.57], [-6.49, 6.33, 18.6], [-4.3, 12.68, 18.63], [-0.3, 0.02, 21.67], [-6.54, 6.16, 21.58], [2.13, 6.39, 6.6], [0.0, 8.52, 6.55], [0.0, 4.26, 9.54], [2.13, 6.39, 9.55], [2.13, 6.39, 12.56], [0.0, 4.26, 12.56], [0.0, 4.26, 15.57], [2.13, 6.39, 15.57], [2.0, 6.38, 18.63], [-0.07, 4.21, 18.59], [-0.19, 4.11, 21.69], [1.98, 6.33, 21.57], [-2.13, 2.13, 6.6], [-4.26, 4.26, 6.55], [0.0, 8.52, 9.54], [-2.13, 2.13, 9.55], [-2.13, 2.13, 12.56], [0.0, 8.52, 12.56], [0.0, 8.52, 15.57], [-2.13, 2.13, 15.57], [-2.22, 2.08, 18.47], [-0.13, 8.51, 18.61], [0.02, 8.47, 22.12], [-2.36, 2.05, 21.22], [-2.45, 5.11, 40.73], [-1.32, 5.23, 40.42], [-0.07, 5.32, 40.04], [0.45, 6.55, 39.14], [1.88, 6.59, 38.34], [-0.43, 7.9, 38.84], [2.99, 6.24, 38.0], [-1.13, 8.67, 38.22], [-4.45, 10.22, 37.61], [-1.78, 9.47, 37.62], [-3.12, 9.84, 36.65], [-0.59, 4.82, 35.76], [-1.38, 2.07, 35.76], [0.07, 5.58, 35.1], [-2.06, 1.33, 35.09], [0.74, 6.34, 34.44], [1.53, 9.09, 34.42], [1.13, 7.71, 33.5], [2.51, 7.3, 32.57], [-0.24, 8.1, 32.55], [3.28, 6.64, 31.91], [-0.99, 8.78, 31.88], [-4.5, 10.23, 31.23], [-1.75, 9.44, 31.22], [-3.12, 9.84, 30.29], [-0.59, 4.82, 29.35], [-1.38, 2.07, 29.35], [0.07, 5.58, 28.68], [-2.06, 1.33, 28.68], [0.74, 6.34, 28.03], [1.53, 9.09, 28.01], [0.83, 7.81, 27.16], [1.86, 7.47, 25.84], [-0.71, 8.27, 26.63], [2.99, 7.29, 25.5], [-1.67, 8.74, 26.09], [-4.39, 11.39, 25.09], [-2.7, 9.17, 25.61], [-3.71, 9.93, 24.48], [-1.27, 2.98, 23.99], [1.99, 10.72, 24.13], [1.06, 9.98, 24.15], [3.95, 7.24, 40.73], [-3.45, 11.63, 40.42], [-6.46, 3.19, 40.04], [-5.94, 4.42, 39.14], [-4.51, 4.46, 38.34], [-6.82, 5.77, 38.84], [-3.4, 4.11, 38.0], [1.0, 2.28, 38.22], [-2.32, 3.83, 37.61], [0.35, 3.08, 37.62], [-0.99, 3.44, 36.65], [-2.72, 11.21, 35.76], [-3.51, 8.46, 35.76], [-6.32, 3.44, 35.1], [-4.19, 7.72, 35.09], [-5.65, 4.21, 34.44], [-4.86, 6.96, 34.42], [-5.26, 5.58, 33.5], [-3.88, 5.17, 32.57], [-6.63, 5.97, 32.55], [-3.11, 4.51, 31.91], [1.14, 2.39, 31.88], [-2.37, 3.84, 31.23], [0.38, 3.05, 31.22], [-0.99, 3.45, 30.29], [-2.72, 11.21, 29.35], [-3.51, 8.46, 29.35], [-6.32, 3.44, 28.68], [-4.19, 7.72, 28.68], [-5.65, 4.21, 28.03], [-4.86, 6.96, 28.01], [-5.1, 5.53, 27.13], [-3.69, 5.15, 26.3], [-6.35, 5.79, 26.01], [-2.51, 5.1, 26.09], [1.14, 2.13, 26.24], [-1.32, 5.07, 25.85], [0.1, 2.74, 26.43], [-0.4, 3.79, 25.18], [-5.08, 8.86, 24.23], [2.22, 4.53, 24.36], [1.02, 4.42, 24.39]], "largest_force_eV_per_A": 0.057}, "notes_on_the_results": {"warnings": ["In the slab of SiC₂N₄, the elements' potentials have shifted from the bulk's by amounts that differ by 0.29 eV, and their mean places its edges.", "SiC₂N₄'s bare levels, and so the dipole, are those of its partly filled plane, and may be far from a real surface's. So may the line-up, where the crystals hardly bond.", "The joined cell has rearranged, moving an atom of S in SrS by 1.2 Å and an atom of N in SiC₂N₄ by 4.2 Å, and another search could end elsewhere.", "Alone, the slab of SiC₂N₄ has rearranged, moving an atom of N by 3.7 Å. Its bare levels are that slab's, and the work is measured against it.", "The joined cell is the search's own, and wasn't started again from the lower bare film, so it may not be the lowest. A lower one would have a higher work, and could have another line-up and dipole.", "The comparison with measurements had each search's own bare slabs and joined cell, so it doesn't test a work that is found this way."], "why_null": "Values of valence_offset_eV, conduction_offset_eV, interface_dipole_eV and alignment that aren't known to be sound are left out."}, "run_times": ["structure search with the learned potential PET-MAD and D3 (144 atoms): 554 s on 16 vCPUs (AMD EPYC).", "r²SCAN+rVV10 potentials and edges of a bulk crystal in our DFT code, 2 runs (2 to 14 atoms): 4 to 5 s each on 16 vCPUs (AMD EPYC).", "HSE06 band edges of a bulk crystal in our DFT code, 2 runs (2 to 14 atoms): 4 to 7 s each on 16 vCPUs (AMD EPYC).", "r²SCAN+rVV10 relaxation of a slab in our DFT code, 4 runs (60 to 144 atoms): 27 to 723 s each on 16 vCPUs (AMD EPYC, Intel Xeon).", "r²SCAN+rVV10 single point of a slab in our DFT code, 3 runs (60 to 144 atoms): 32 to 58 s each on 16 vCPUs (AMD EPYC, Intel Xeon).", "r²SCAN+rVV10 relaxation of the film that starts from the table's slab in our DFT code (84 atoms): 193 s on 16 vCPUs (Intel Xeon).", "r²SCAN+rVV10 single point of the film that starts from the table's slab in our DFT code (84 atoms): 154 s on 16 vCPUs (Intel Xeon).", "HSE06 band edges of SrS, at listed points and over the zone, in our DFT code (2 atoms): 5 s on 16 vCPUs (AMD EPYC).", "HSE06 band edges of SiC₂N₄, at listed points and over the zone, in our DFT code (14 atoms): 13 s on 16 vCPUs (AMD EPYC)."]}